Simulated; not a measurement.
{"subject": "Diffusion of O as an interstitial along the coincidence interface of tetragonal WSi2(110) with Ta-terminated WC-type TaN(0001)", "series": ["Interstitials diffusing along the coincidence interface of tetragonal WSi2(110) with Ta-terminated WC-type TaN(0001), in which the moving element changes", "Diffusion of O as an interstitial along interfaces of WSi2 (C11b), in which the liner or cap changes"], "method": "Plane-wave PAW r²SCAN, at a cutoff of 540 eV, with no spin–orbit coupling, zero-point energy, tunnelling or entropy. The periodic cell has 135 sites and one defect, 9.0 Å from its images. Its size is fixed, as are the atoms at its second interface, 13.7 Å away through the WSi2 and 11.0 Å on the other side. The perfect crystal's cell has 81 sites, and meshes that are about as dense. The perfect crystal's lowest form was also relaxed in r²SCAN in a cell of 432 sites. That changes its lowest energy by -0.09 eV in r²SCAN, -0.08 eV in PBEsol and -0.08 eV in RPBE, and the segregation energies count from there. The perfect crystal's barriers are still the smaller cell's. A learned potential proposed the defect's forms and the hops between them, some of several atoms at once, from 4.5 Å into the WSi2, where heights are negative, to 1.0 Å beyond the interface. The guest wasn't tried on the sites of the TaN or inside that, where it may lie lower. An optimiser of ours then relaxed on r²SCAN's forces the forms that might be lowest, and the forms and saddles of the lowest routes, aiming at 0.03 eV/Å, on 6 k-points and with a Gaussian smearing of 0.25 eV. Those runs had no spin. Hops in which atoms pass from site to site in a ring round the cell, or that take an antisite about half its width from the rest of the defect, were left out. Each relaxed hop was traced from end to end, in steps that move no atom by more than about 1 Å, so a short one may have no points but its ends and its top. No frequencies were calculated. Each energy is a single point on 34 k-points, with a search for lower electronic states, extrapolated from a smearing of 0.15 eV. There the program solves a few k-points and interpolates to the rest, and the search's trials take a coarser mesh. The other methods are such single points on r²SCAN's deciding structures, on 34 k-points, scaled to their own volume of WSi2: PBEsol (510 eV, lengths × 0.9988) and RPBE (510 eV, lengths × 1.011). Lengths, charges and moments are r²SCAN's. A route is a chain of hops that carries O on without end, at least partly along the named direction, and its migration barrier is its highest point over that defect's lowest form. Each migration barrier counts from the lowest state in its own cell, so where the interface binds the mover it can have a higher one than the crystal and still carry more.", "known_errors": "In random cases without a gap, a second search, twice as hard and on another potential, changed the easiest direction's value by 0.03 eV on average (2% of the mean value), and by over 0.1 eV in 4 of 32, and the other direction's by 0.02 eV on average (1% of the mean value), and by over 0.1 eV in 3 of 32. In tests, mostly of metals' grain boundaries, a new search in a cell of about twice the area changed the easiest direction's value by 0.15 eV on average (8% of the mean value), and by over 0.1 eV in 7 of 12, and the other direction's by 0.13 eV on average (6% of the mean value), and by over 0.1 eV in 3 of 11. One ordered boundary or interface at 0 K isn't a real one, which is more disordered and has many routes. In MoSi2 and WSi2 a defect's energy can converge slowly with the cell's size. So a weak binding's sign may differ at a lower coverage. ", "lab_check": "This sort missed its lab check, of activation energies along wires' interfaces. Differences between liners or caps were off by 0.39 eV, or 128% of their measured size. Real liners and caps are often amorphous, and ours are crystals.", "clean_interface": {"method": "r²SCAN", "surface_cells_of_wire_and_partner": [4, 9], "angle_between_their_shortest_lattice_vectors_deg": 0.2, "wire_strain_percent": 0, "partner_principal_strains_percent": [3.1, 2.3], "wire_thickness_A": 13.7, "partner_thickness_A": 11.0, "wire_atoms_in_a_full_layer": 12, "wire_atoms_added_at_the_interface": 0, "wires_outer_layers": [{"atoms": 12, "spacing_from_the_partners_first_layer_A": 2.37}], "pairs_across_the_interface": {"Si-N": {"shortest_A": 3.71}, "Si-Ta": {"shortest_A": 2.53, "within_3.37_A": {"pairs_per_nm2": 26.8, "mean_A": 2.85}}, "W-N": {"shortest_A": 3.86}, "W-Ta": {"shortest_A": 2.58, "within_3.98_A": {"pairs_per_nm2": 24.0, "mean_A": 3.27}}}, "work_of_separation_J_m2": 4.76, "work_of_parting_one_layer_within_the_wire_J_m2": 4.04, "found_by": "learned potentials' searches over translations and the number of the wire's formula units, with the lowest forms relaxed in r²SCAN. The orientation and termination were chosen, and the interface was kept sharp."}, "in_the_perfect_crystal": [{"defect": "O as an interstitial", "searched": {"PET-MAD": {"starts": 30, "forms": 4, "paths": 69}, "r²SCAN": {"forms": 2, "paths": 3}}, "forms": [{"form": "A", "O": {"neighbours_A": {"Si": [1.8, 1.8], "W": [2.04, 2.04]}, "next_atom_beyond_those_A": 2.54, "Voronoi_volume_A3": 8.8, "Bader_charge_e": -1.68}, "over_the_lowest_form_eV": {"r²SCAN": 0.0}}, {"form": "B", "O": {"neighbours_A": {"Si": [1.6, 1.73], "W": [1.98]}, "next_atom_beyond_those_A": 2.5, "Voronoi_volume_A3": 9.4, "Bader_charge_e": -1.73}, "over_the_lowest_form_eV": {"r²SCAN": 0.15}}], "main_hops": [{"hop": 1, "between_forms": ["B", "B"], "atoms_that_move_A": [["O", 0.94]], "O_at_the_top": {"neighbours_A": {"Si": [1.62, 1.93, 1.94], "W": [1.99]}, "next_atom_beyond_those_A": 2.79, "Voronoi_volume_A3": 9.1, "Bader_charge_e": -1.75}, "top_over_its_two_ends_eV": {"r²SCAN": [0.08, 0.08]}, "top_over_the_lowest_form_eV": {"r²SCAN": 0.23}}, {"hop": 2, "between_forms": ["B", "A"], "atoms_that_move_A": [["O", 1.44]], "O_at_the_top": {"neighbours_A": {"Si": [1.7, 1.85, 2.16], "W": [2.01]}, "next_atom_beyond_those_A": 2.52, "Voronoi_volume_A3": 9.2, "Bader_charge_e": -1.7}, "top_over_its_two_ends_eV": {"r²SCAN": [0.8, 0.95]}, "top_over_the_lowest_form_eV": {"r²SCAN": 0.95}}], "lowest_route_in_any_direction": {"hops_in_a_repeat": 3, "repeat_A": 3.21, "highest_hop": 2, "migration_barrier_eV": {"r²SCAN": 0.95, "PBEsol": 0.96, "RPBE": 0.88}}}], "at_the_interface": [{"defect": "O as an interstitial", "searched": {"PET-MAD": {"starts": 211, "forms": 78, "paths": 612}, "r²SCAN": {"forms": 16, "paths": 22, "further_tops_looked_at": 23}}, "forms": [{"form": "A", "O": {"height_A": 0.52, "neighbours_A": {"Ta": [2.03, 2.03, 2.06], "W": [2.13]}, "next_atom_beyond_those_A": 2.48, "Voronoi_volume_A3": 10.6, "Bader_charge_e": -1.3}, "over_the_lowest_form_eV": {"r²SCAN": 0.0}}, {"form": "B", "O": {"height_A": 0.62, "neighbours_A": {"Si": [1.84], "Ta": [1.99, 2.02, 2.03]}, "next_atom_beyond_those_A": 2.62, "Voronoi_volume_A3": 10.3, "Bader_charge_e": -1.49}, "over_the_lowest_form_eV": {"r²SCAN": 0.24}}, {"form": "C", "O": {"height_A": 0.6, "neighbours_A": {"Ta": [1.99, 2.02, 2.03], "W": [2.09]}, "next_atom_beyond_those_A": 2.68, "Voronoi_volume_A3": 10.5, "Bader_charge_e": -1.31}, "over_the_lowest_form_eV": {"r²SCAN": 0.35}}, {"form": "D", "O": {"height_A": 0.12, "neighbours_A": {"Si": [1.8], "Ta": [2.08, 2.1, 2.17], "W": [2.24]}, "next_atom_beyond_those_A": 2.59, "Voronoi_volume_A3": 9.7, "Bader_charge_e": -1.52}, "over_the_lowest_form_eV": {"r²SCAN": 0.82}}, {"form": "E", "O": {"height_A": 0.52, "neighbours_A": {"Ta": [2.0, 2.05, 2.05], "W": [2.22], "Si": [2.34]}, "next_atom_beyond_those_A": 2.72, "Voronoi_volume_A3": 10.5, "Bader_charge_e": -1.35}, "over_the_lowest_form_eV": {"r²SCAN": 1.23}}, {"form": "F", "O": {"height_A": 0.23, "neighbours_A": {"Si": [1.73], "Ta": [1.98, 1.99, 2.08]}, "next_atom_beyond_those_A": 2.47, "Voronoi_volume_A3": 10.1, "Bader_charge_e": -1.5}, "over_the_lowest_form_eV": {"r²SCAN": 1.49}}, {"form": "G", "O": {"height_A": 0.11, "neighbours_A": {"Si": [1.87], "Ta": [2.02, 2.11, 2.15], "W": [2.26]}, "next_atom_beyond_those_A": 2.57, "Voronoi_volume_A3": 9.9, "Bader_charge_e": -1.48}, "over_the_lowest_form_eV": {"r²SCAN": 1.75}}], "main_hops": [{"hop": 1, "between_forms": ["E", "D"], "atoms_that_move_A": [["O", 1.58]], "O_at_the_top": {"height_A": 0.35, "neighbours_A": {"Ta": [1.94, 1.99], "W": [2.11], "Si": [2.28]}, "next_atom_beyond_those_A": 2.52, "Voronoi_volume_A3": 10.6, "Bader_charge_e": -1.32}, "top_over_its_two_ends_eV": {"r²SCAN": [1.14, 1.55]}, "top_over_the_lowest_form_eV": {"r²SCAN": 2.37}}, {"hop": 2, "between_forms": ["F", "C"], "atoms_that_move_A": [["O", 1.81]], "O_at_the_top": {"height_A": 0.39, "neighbours_A": {"Ta": [1.93, 1.99], "W": [2.12]}, "next_atom_beyond_those_A": 2.38, "Voronoi_volume_A3": 10.9, "Bader_charge_e": -1.3}, "top_over_its_two_ends_eV": {"r²SCAN": [1.02, 2.16]}, "top_over_the_lowest_form_eV": {"r²SCAN": 2.51}}, {"hop": 3, "between_forms": ["D", "B"], "atoms_that_move_A": [["O", 1.95]], "O_at_the_top": {"height_A": 0.21, "neighbours_A": {"Si": [1.94], "Ta": [1.95, 2.04], "W": [2.18]}, "next_atom_beyond_those_A": 2.51, "Voronoi_volume_A3": 10.2, "Bader_charge_e": -1.45}, "top_over_its_two_ends_eV": {"r²SCAN": [1.75, 2.34]}, "top_over_the_lowest_form_eV": {"r²SCAN": 2.57}}, {"hop": 4, "between_forms": ["E", "G"], "atoms_that_move_A": [["O", 1.93]], "O_at_the_top": {"height_A": 0.36, "neighbours_A": {"Si": [1.75], "Ta": [1.94, 1.99]}, "next_atom_beyond_those_A": 2.47, "Voronoi_volume_A3": 10.9, "Bader_charge_e": -1.48}, "top_over_its_two_ends_eV": {"r²SCAN": [1.36, 0.85]}, "top_over_the_lowest_form_eV": {"r²SCAN": 2.59}}], "lowest_route_along_[-111]": {"hops_in_a_repeat": 7, "repeat_A": {"[-111]": 4.46, "the normal to [-111]": 7.85}, "highest_hop": 4, "migration_barrier_eV": {"r²SCAN": 2.59, "PBEsol": 2.44, "RPBE": 2.29}}, "lowest_route_along_the_normal_to_[-111]": {"hops_in_a_repeat": 7, "repeat_A": {"[-111]": 4.46, "the normal to [-111]": 7.85}, "highest_hop": 4, "migration_barrier_eV": {"r²SCAN": 2.59, "PBEsol": 2.44, "RPBE": 2.29}}}], "result": {"in the perfect crystal": {"migration_barrier_eV": {"r²SCAN": 0.95, "PBEsol": 0.96, "RPBE": 0.88}}, "along [-111]": {"migration_barrier_eV": {"r²SCAN": 2.59, "PBEsol": 2.44, "RPBE": 2.29}}, "along the normal to [-111]": {"migration_barrier_eV": {"r²SCAN": 2.59, "PBEsol": 2.44, "RPBE": 2.29}}, "segregation_energy_eV_negative_if_bound": {"r²SCAN": -4.42, "PBEsol": -4.07, "RPBE": -3.93}, "easiest_top_over_the_lowest_state_in_the_perfect_crystal_eV": {"r²SCAN": -1.83, "PBEsol": -1.63, "RPBE": -1.64}, "easiest_direction_less_the_perfect_crystal_eV": {"r²SCAN": 1.64, "PBEsol": 1.48, "RPBE": 1.41}, "agreement": "The methods agree on the sign. In r²SCAN, PBEsol and RPBE the migration barrier is higher along the interface. They span 0.23 eV, or 14% of the largest.", "with_the_segregation_energy_counted": {"about": "That difference plus the segregation energy is the change in the activation energy of the flux that this defect carries, while it's dilute and in equilibrium with the perfect crystal. A strongly bound one soon fills its sites, and then gains less. Another defect may carry more.", "easiest_direction_less_the_perfect_crystal_eV": {"r²SCAN": -2.78, "PBEsol": -2.59, "RPBE": -2.52}, "agreement": "The methods agree on the sign. In r²SCAN, PBEsol and RPBE that flux has a lower activation energy along the interface. They span 0.26 eV, or 9% of the largest."}, "log10_rates": {"about": "The common logarithm of (kT/h) exp(−E/kT), per second, with that migration barrier as E. The prefactor is assumed, and entropies and correlation are left out, so it may be off by a few powers of ten. It's for a defect that is already there.", "at_100_C": {"easiest direction": {"r²SCAN": -22.1, "PBEsol": -20.1, "RPBE": -18.0, "spread": 4.1}, "perfect crystal": {"r²SCAN": 0.1, "PBEsol": -0.1, "RPBE": 1.0, "spread": 1.1}}, "at_400_C": {"easiest direction": {"r²SCAN": -6.2, "PBEsol": -5.1, "RPBE": -4.0, "spread": 2.2}, "perfect crystal": {"r²SCAN": 6.0, "PBEsol": 6.0, "RPBE": 6.6, "spread": 0.6}}}}, "structures": {"of": "O as an interstitial, at the interface, relaxed in r²SCAN", "cell_A": [[9.0291, 0.0, 0.0], [4.4596, 7.8509, 0.0], [-0.1231, 0.2119, 24.719]], "interface_at_z_A": 12.36, "symbols": "W Si Si W Si Si W Si Si W Si Si N N N N N N N N N Ta Ta Ta Ta Ta Ta Ta Ta Ta W Si Si W Si Si W Si Si W Si Si W Si Si W Si Si W Si Si W Si Si W Si Si W Si Si W Si Si W Si Si W Si Si W Si Si W Si Si W Si Si W Si Si W Si Si W Si Si W Si Si Ta Ta Ta Ta Ta Ta Ta Ta Ta N N N N N N N N N Ta Ta Ta Ta Ta Ta Ta Ta Ta N N N N N N N N N Ta Ta Ta Ta Ta Ta Ta Ta Ta O", "lowest_form_A": [[1.06, 0.37, 24.56], [3.44, 1.45, 0.03], [10.17, 2.92, 24.44], [5.57, 0.4, 24.54], [7.84, 1.64, 24.46], [5.56, 3.06, 24.4], [3.32, 4.34, 24.53], [5.63, 5.58, 24.29], [12.51, 6.7, 0.02], [7.97, 4.25, 24.55], [10.13, 5.7, 24.45], [7.74, 6.95, 24.43], [7.55, 7.92, 20.69], [5.98, 5.33, 20.61], [4.56, 2.67, 20.68], [4.52, 7.92, 20.72], [3.02, 5.29, 20.72], [1.55, 2.69, 20.7], [10.52, 7.92, 20.73], [9.03, 5.28, 20.68], [7.56, 2.7, 20.68], [9.04, 6.99, 22.15], [7.42, 4.5, 22.04], [6.11, 1.78, 22.13], [6.05, 7.07, 22.1], [4.52, 4.4, 22.07], [3.1, 1.82, 22.22], [12.05, 7.01, 22.23], [10.51, 4.35, 22.18], [9.1, 1.89, 22.15], [6.84, 6.06, 2.07], [9.07, 7.38, 2.06], [2.33, 0.82, 2.12], [11.33, 6.07, 2.09], [4.58, 7.38, 2.12], [6.86, 0.84, 2.06], [4.61, 2.16, 2.08], [6.86, 3.46, 2.02], [4.59, 4.76, 2.04], [9.12, 2.13, 2.08], [2.33, 3.46, 2.06], [9.1, 4.76, 2.05], [7.97, 4.11, 4.34], [10.22, 5.42, 4.36], [7.94, 6.72, 4.32], [3.46, 4.11, 4.34], [5.72, 5.42, 4.33], [12.46, 6.72, 4.35], [5.74, 0.19, 4.34], [8.0, 1.51, 4.34], [5.72, 2.8, 4.35], [1.23, 0.18, 4.36], [3.49, 1.51, 4.35], [10.22, 2.8, 4.34], [9.12, 2.16, 6.62], [2.34, 3.47, 6.6], [9.09, 4.76, 6.62], [4.6, 2.16, 6.61], [6.86, 3.47, 6.62], [4.57, 4.77, 6.6], [11.35, 6.08, 6.62], [4.57, 7.4, 6.62], [6.87, 0.85, 6.6], [6.83, 6.09, 6.6], [9.1, 7.4, 6.6], [2.34, 0.85, 6.63], [1.24, 0.22, 8.89], [3.48, 1.52, 8.88], [10.23, 2.83, 8.91], [5.77, 0.2, 8.88], [8.01, 1.52, 8.93], [5.73, 2.81, 8.89], [3.45, 4.12, 8.87], [5.72, 5.46, 8.84], [12.48, 6.75, 8.91], [7.96, 4.13, 8.87], [10.22, 5.43, 8.89], [7.93, 6.73, 8.82], [6.81, 6.09, 11.1], [9.03, 7.33, 10.9], [2.27, 0.78, 11.19], [11.35, 6.08, 11.14], [4.55, 7.45, 11.43], [6.97, 0.8, 11.25], [4.58, 2.17, 11.13], [6.77, 3.51, 11.22], [4.59, 4.83, 10.94], [9.12, 2.31, 11.14], [2.41, 3.5, 11.24], [9.05, 4.86, 11.26], [9.05, 6.84, 13.48], [7.61, 4.42, 13.55], [6.22, 1.93, 13.5], [6.06, 7.04, 13.6], [4.5, 4.45, 13.46], [2.85, 1.92, 13.48], [11.99, 7.05, 13.62], [10.47, 4.43, 13.53], [9.06, 1.65, 13.67], [7.5, 7.9, 15.0], [6.03, 5.3, 14.97], [4.54, 2.71, 14.96], [4.5, 7.85, 15.08], [3.01, 5.29, 14.98], [1.5, 2.68, 15.04], [10.53, 7.9, 15.01], [9.05, 5.28, 15.03], [7.57, 2.68, 15.03], [9.02, 7.04, 16.4], [7.54, 4.42, 16.41], [6.05, 1.8, 16.4], [6.02, 7.03, 16.43], [4.53, 4.41, 16.38], [3.04, 1.8, 16.39], [12.03, 7.03, 16.45], [10.55, 4.41, 16.42], [9.06, 1.8, 16.46], [7.53, 7.92, 17.84], [6.02, 5.29, 17.82], [4.54, 2.67, 17.83], [4.5, 7.91, 17.87], [3.02, 5.29, 17.85], [1.54, 2.68, 17.86], [10.52, 7.91, 17.85], [9.04, 5.3, 17.84], [7.55, 2.68, 17.85], [9.03, 7.04, 19.28], [7.53, 4.43, 19.25], [6.06, 1.81, 19.27], [6.01, 7.05, 19.26], [4.52, 4.43, 19.25], [3.05, 1.81, 19.29], [12.04, 7.04, 19.31], [10.55, 4.43, 19.29], [9.06, 1.81, 19.3], [4.54, 0.96, 12.88]], "top_of_the_easiest_route_A": [[1.06, 0.37, 24.56], [3.44, 1.45, 0.03], [10.17, 2.92, 24.44], [5.57, 0.4, 24.54], [7.84, 1.64, 24.46], [5.56, 3.06, 24.4], [3.32, 4.34, 24.53], [5.63, 5.58, 24.29], [12.51, 6.7, 0.02], [7.97, 4.25, 24.55], [10.13, 5.7, 24.45], [7.74, 6.95, 24.43], [7.55, 7.92, 20.69], [5.98, 5.33, 20.61], [4.56, 2.67, 20.68], [4.52, 7.92, 20.72], [3.02, 5.29, 20.72], [1.55, 2.69, 20.7], [10.52, 7.92, 20.73], [9.03, 5.28, 20.68], [7.56, 2.7, 20.68], [9.04, 6.99, 22.15], [7.42, 4.5, 22.04], [6.11, 1.78, 22.13], [6.05, 7.07, 22.1], [4.52, 4.4, 22.07], [3.1, 1.82, 22.22], [12.05, 7.01, 22.23], [10.51, 4.35, 22.18], [9.1, 1.89, 22.15], [6.86, 6.0, 2.05], [9.1, 7.31, 2.05], [2.35, 0.75, 2.12], [11.36, 6.0, 2.08], [4.61, 7.31, 2.12], [6.88, 0.78, 2.05], [4.63, 2.1, 2.07], [6.89, 3.39, 2.01], [4.62, 4.7, 2.04], [9.14, 2.07, 2.07], [2.36, 3.4, 2.05], [9.13, 4.69, 2.04], [8.02, 3.99, 4.32], [10.27, 5.3, 4.34], [7.99, 6.6, 4.31], [3.51, 3.99, 4.32], [5.76, 5.3, 4.31], [12.5, 6.6, 4.34], [5.78, 0.07, 4.32], [8.04, 1.38, 4.32], [5.77, 2.68, 4.33], [1.28, 0.06, 4.34], [3.54, 1.38, 4.34], [10.27, 2.68, 4.32], [9.19, 1.98, 6.58], [2.41, 3.29, 6.57], [9.15, 4.59, 6.59], [4.67, 1.98, 6.59], [6.93, 3.29, 6.58], [4.64, 4.59, 6.58], [11.41, 5.91, 6.58], [4.64, 7.22, 6.6], [6.93, 0.67, 6.59], [6.9, 5.91, 6.57], [9.16, 7.23, 6.59], [2.41, 0.67, 6.61], [1.32, -0.04, 8.83], [3.57, 1.28, 8.89], [10.34, 2.57, 8.86], [5.84, -0.02, 8.86], [8.08, 1.28, 8.89], [5.82, 2.59, 8.88], [3.54, 3.89, 8.83], [5.82, 5.2, 8.8], [12.56, 6.52, 8.87], [8.07, 3.89, 8.81], [10.33, 5.21, 8.82], [8.02, 6.5, 8.82], [6.87, 5.82, 11.08], [9.16, 7.07, 10.95], [2.51, 0.5, 11.21], [11.47, 5.82, 11.09], [4.68, 7.06, 11.19], [6.96, 0.62, 11.25], [4.71, 1.92, 11.12], [7.02, 3.17, 11.4], [4.73, 4.5, 10.9], [9.32, 1.83, 11.04], [2.47, 3.27, 11.25], [9.23, 4.44, 10.99], [9.03, 7.12, 13.5], [7.32, 4.55, 13.67], [5.97, 1.87, 13.6], [6.01, 7.25, 13.52], [4.52, 4.52, 13.44], [2.96, 1.85, 13.5], [12.03, 7.21, 13.54], [10.77, 4.54, 13.64], [8.89, 1.92, 13.63], [7.49, 8.01, 14.99], [5.96, 5.43, 15.02], [4.5, 2.75, 14.98], [4.47, 8.02, 15.03], [3.01, 5.43, 15.03], [1.5, 2.79, 15.0], [10.49, 8.0, 15.02], [9.01, 5.42, 15.07], [7.47, 2.81, 15.05], [9.0, 7.11, 16.42], [7.51, 4.51, 16.44], [6.02, 1.88, 16.43], [5.98, 7.13, 16.41], [4.5, 4.51, 16.4], [3.02, 1.88, 16.4], [12.02, 7.13, 16.43], [10.52, 4.5, 16.44], [9.04, 1.89, 16.44], [7.5, 7.97, 17.85], [6.0, 5.36, 17.84], [4.51, 2.73, 17.84], [4.49, 7.97, 17.86], [3.0, 5.36, 17.86], [1.52, 2.73, 17.86], [10.51, 7.96, 17.86], [9.02, 5.36, 17.86], [7.54, 2.73, 17.86], [9.02, 7.07, 19.28], [7.52, 4.46, 19.26], [6.05, 1.84, 19.28], [6.0, 7.08, 19.26], [4.51, 4.46, 19.25], [3.04, 1.84, 19.29], [12.03, 7.08, 19.31], [10.54, 4.46, 19.3], [9.06, 1.84, 19.3], [9.06, 4.68, 12.72]]}, "run_times": ["search for forms and paths on the learned potential PET-MAD (136 atoms): 3,527 s on 16 vCPUs (AMD EPYC).", "r²SCAN relaxations of forms, paths and saddles in the DFT code, 61 runs (82 to 136 atoms): 137 to 6,176 s each on 8 vCPUs (AMD EPYC, AMD EPYC 9755, Intel Xeon, Intel Xeon 6975P-C).", "search for forms and paths on the learned potential PET-MAD, 18 runs (82 to 136 atoms): 3 to 2,083 s each on 8 vCPUs (AMD EPYC, Intel Xeon).", "r²SCAN single point, with a search for lower electronic states, in the DFT code, 14 runs (135 to 433 atoms): 42 to 78 s each on one H100.", "PBEsol stresses of the perfect crystal, for its lattice, in the DFT code (3 atoms): 22 s on 16 vCPUs (AMD EPYC).", "PBEsol single point, with a search for lower electronic states, in the DFT code, 6 runs (135 to 433 atoms): 24 to 41 s each on one H100.", "RPBE stresses of the perfect crystal, for its lattice, in the DFT code (3 atoms): 25 s on 16 vCPUs (AMD EPYC).", "RPBE single point, with a search for lower electronic states, in the DFT code, 6 runs (135 to 433 atoms): 24 to 44 s each on one H100.", "r²SCAN single point, with a search for lower electronic states, in the DFT code, 6 runs (81 to 82 atoms): 323 to 1,905 s each on 8 vCPUs (AMD EPYC, Intel Xeon).", "PBEsol single point, with a search for lower electronic states, in the DFT code, 4 runs (81 to 82 atoms): 160 to 229 s each on 8 vCPUs (AMD EPYC, Intel Xeon).", "RPBE single point, with a search for lower electronic states, in the DFT code, 4 runs (81 to 82 atoms): 122 to 533 s each on 8 vCPUs (AMD EPYC, Intel Xeon).", "r²SCAN relaxation (82 atoms): 77 s on 8 vCPUs (AMD EPYC).", "r²SCAN relaxation (433 atoms): 20 s on one H100."]}